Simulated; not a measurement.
{"formula": "La2MnPt9", "space_group": "P4/mmm", "property": "orbital make-up of the electronic states", "method": {"name": "r²SCAN, with Löwdin's projections of the states", "program": "our DFT code", "known_error": "In our tests on 61 crystals, our DFT code and VASP agreed within 0.05 eV on a centre and 1 point on a share nine times in ten, but another choice of orbitals often changes a share by 10 to 60% of itself, and typically moves a centre by 0.1 eV, or by 0.3 for an early metal's d and 0.7 for a metal's p."}, "notes": ["Our DFT code projects the states on free atoms' orbitals, made orthogonal by Löwdin's method, and our own script averages over energy, so counts and shares are approximate.", "A shell's centre is the mean energy of the middle 80% of its filled states, over all its element's atoms, and its marks are the means around their 10% and 90% points. Its count includes its share of the bonds, so a formally empty shell has one too.", "Energies are from the Fermi level, and states are counted down to −12 eV, or −17 for La 5d. A shell may have gaps between its marks, so its centre is a mean and needn't be a level. Weight in a distant band can pull a mark far out, and the centre too.", "Densities of states are of both spins, and are converged to about 5%, except beside narrow peaks and in dips. Those at the Fermi level are averaged over about 0.1 eV, so beside a steep edge they take in its tail.", "The rest of the states lies in shells that aren't named, such as most elements' outer s, or in no orbital, as between the atoms. Most metals' empty p shells aren't projected on, so their neighbours' counts and shares take in part of that weight.", "The d shell of La is wide enough to take in part of the neighbours' states, so its weight in the filled states and at the Fermi level can be too high.", "The f shell of La is empty in the free atom, so its count is mixed in from other states, and its weight in the filled states and at the Fermi level depends much on the projection.", "These states are calculated without spin–orbit coupling, which would split Pt 5d.", "The remaining notes are on the crystal's structure and ground state.", "r²SCAN can give a metal moments that are too large, or that the real one lacks, and can choose the wrong order."], "structure": {"cell": {"a": 4.138, "c": 12.286}, "sites": [["La", "2g", 0, 0, 0.325], ["Mn", "1a", 0, 0, 0], ["Pt", "1c", 0.5, 0.5, 0], ["Pt", "2e", 0, 0.5, 0.5], ["Pt", "2h", 0.5, 0.5, 0.3234], ["Pt", "4i", 0, 0.5, 0.1468]], "relaxed_in": "r²SCAN", "starting_structure": "a guess, made by putting other elements into a known structure and scaling its cell"}, "values": {"filled_shells": {"La 5d": {"electrons_per_atom": 2.4, "centre_eV": -3.5, "lower_mark_eV": -5.5, "upper_mark_eV": -0.9}, "La 4f": {"electrons_per_atom": 0.3, "centre_eV": -2.54, "lower_mark_eV": -4.4, "upper_mark_eV": -1.0}, "Mn 3d": {"electrons_per_atom": 5.4, "centre_eV": -2.87, "lower_mark_eV": -5.1, "upper_mark_eV": -1.0}, "Pt 5d": {"electrons_per_atom": 9.0, "centre_eV": -2.96, "lower_mark_eV": -5.1, "upper_mark_eV": -1.0}}, "states_at_the_fermi_level_per_eV_per_atom": 0.72, "mean_states_per_eV_per_atom_in_ranges_from_the_fermi_level": {"−1.5 to 0 eV": 0.97, "−0.3 to 0 eV": 0.83, "0 to 0.3 eV": 0.59, "0 to 1.5 eV": 0.22}, "shares_at_the_fermi_level_percent": {"Pt 5d": 77, "La 5d": 6, "Mn 3d": 2, "La 4f": 1, "the rest": 13}, "states_at_the_fermi_level_per_eV_per_atom_of_its_element": {"La 5d": 0.28, "La 4f": 0.023, "Mn 3d": 0.21, "Pt 5d": 0.74}}, "ground_state": {"method": "r²SCAN", "program": "our DFT code", "energy_above_hull_meV_per_atom": 163, "magnetic_order": "antiferromagnetic"}, "notes_on_the_results": {"notes": ["Within 1.5 eV of the Fermi level the density of states, per eV and atom and averaged over about 0.1 eV, is highest (1.38) at −1.20 eV. Within 1.5 eV of the Fermi level it is lowest (0.088) at +1.15 eV."]}, "run_times": {"this_property": ["Our DFT code, r²SCAN single point with density of states (24 atoms, 135 k-points, 768-point k-mesh for the density of states, spin-polarised): 3.6 min on 16 vCPUs (Intel Xeon)."]}}